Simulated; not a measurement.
{"formula": "Rb3IrF8", "space_group": "P6_3mc", "property": "Bader charges", "method": {"name": "r²SCAN, with Bader's analysis of the density", "program": "our DFT code", "known_error": "In our tests on over 100 crystals, our DFT code's and VASP's mean charges of an element differed by 0.01 e in the median, and by about 0.3 e at most, in perchlorates, where our DFT code's match a calculation with all the electrons."}, "notes": ["Sites are numbered by element in the order of the structure's list, and are given only where an element's atoms differ by 0.05 e or more.", "A Bader charge is not an oxidation state: in a salt it's usually smaller, and in an alloy it also counts how the atoms share the space.", "Our own script averages the atoms' charges, and gives any maximum of the density on a bond between two like atoms of a non-metal or metalloid to those atoms.", "The values leave out spin–orbit coupling.", "The remaining notes are on the crystal's structure and ground state.", "In our tests on compounds of Rh, Ir, Pd, Pt or Au with oxygen or a halogen, the gap in r²SCAN was typically 30 to 50% narrower than HSE06's, which may itself be too wide."], "structure": {"cell": {"a": 8.529, "c": 6.555}, "sites": [["Rb", "6c", 0.1558, 0.8442, 0], ["Ir", "2b", "1/3", "2/3", 0.4879], ["F", "2a", 0, 0, 0.2543], ["F", "2b", "1/3", "2/3", 0.784], ["F", "6c", 0.2061, 0.7939, 0.5774], ["F", "6c", 0.4362, 0.5638, 0.3066]], "relaxed_in": "r²SCAN", "starting_structure": "a guess, made by putting other elements into another crystal's structure, and relaxing or resizing it with learned potentials"}, "values": {"mean_charges_e": {"Rb": 0.91, "Ir": 2.44, "F": -0.65}, "charges_of_unlike_sites_e": {"F1": -0.88, "F2": -0.56, "F3": -0.63, "F4": -0.61}, "mean_basin_volumes_Å3": {"Rb": 25.2, "Ir": 10.9, "F": 15.0}}, "ground_state": {"method": "r²SCAN", "program": "our DFT code", "energy_above_hull_meV_per_atom": 0, "magnetic_order": "none"}, "run_times": {"this_property": ["Our DFT code, r²SCAN single point with Bader charges (24 atoms, 150 k-points): 74 s on 4 vCPUs (Intel Xeon)."]}}